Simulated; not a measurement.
{"formula": "Cm(SO4)Cl", "space_group": "P2_1/c", "property": "magnetic ground state among collinear orders", "method": {"name": "r²SCAN", "program": "dft", "known_error": "On compounds of Ce, Yb and the actinides in our tests, it told rightly whether a magnet has a net moment or is an antiferromagnet in 29 of 41, and gave moments to 30 of 43 that have no magnetic order."}, "notes": ["The moments are spins alone, and a site's is that within a sphere whose radius is about 0.4 of its atom's shortest bond.", "The values with spin–orbit coupling rest on a further run, with no atom moved and the spins started along c. All the others leave it out.", "Nearly all the compounds of Cm from which the hull is built are copies of like elements' compounds, so a missing competing phase is likelier than usual.", "The gap in r²SCAN is typically 20 to 30% too narrow, by our tests.", "With spin–orbit coupling a gap in r²SCAN is usually too narrow, so it needn't be nearer the real one than the gap without."], "caution": "Some of these results are doubtful; see the notes after them.", "values": {"magnetic_order": "antiferromagnetic", "kind_of_order_is_decided_in_this_method": false, "net_moment_μB_per_formula_unit": 0.0, "site_moments_μB": {"Cm": [6.48, -6.48]}, "with_spin_orbit": {"sizes_of_spin_moments_μB": {"Cm": 6.31}}, "without_it_on_the_same_k_points": {"sizes_of_spin_moments_μB": {"Cm": 6.48}}, "list_of_orders": [{"order": "spins opposed in all of the Cm–Cm pairs at 4.37 Å, none at 4.67 Å and all at 6.21 Å", "energy_meV_per_magnetic_atom": -0.4}, {"order": "the ground state's order (spins opposed in all of the Cm–Cm pairs at 4.37 Å, none at 4.67 Å and none at 6.21 Å)", "energy_meV_per_magnetic_atom": -0.4}, {"order": "spins opposed in half of the Cm–Cm pairs at 4.37 Å, none at 4.67 Å and all at 6.21 Å", "energy_meV_per_magnetic_atom": -0.4}, {"order": "spins opposed in half of the Cm–Cm pairs at 4.37 Å, none at 4.67 Å and none at 6.21 Å", "energy_meV_per_magnetic_atom": -0.4}, {"order": "parallel spins", "energy_meV_per_magnetic_atom": 0}]}, "structure": {"cell": {"a": 6.625, "b": 8.01, "c": 8.553, "beta": 114.02}, "sites": [["Cm", "4e", 0.1128, 0.1937, 0.223], ["S", "4e", 0.2796, 0.5817, 0.0687], ["Cl", "4e", 0.2299, 0.0385, 0.971], ["O", "4e", 0.1315, 0.6865, 0.1189], ["O", "4e", 0.1731, 0.5809, 0.8754], ["O", "4e", 0.2911, 0.0912, 0.6277], ["O", "4e", 0.4988, 0.6555, 0.1266]], "relaxed_in": "r²SCAN", "starting_structure": "a guess, made by putting other elements into another crystal's structure, with its cell estimated from like compounds, by learned potentials and a fit to DFT's volumes"}, "ground_state": {"method": "r²SCAN", "program": "dft", "energy_above_hull_meV_per_atom": 0}, "notes_on_the_results": {"notes": ["By their coarse meshes of k-points, the list's energies can be several meV off.", "The lowest orders that were compared lie within 1 meV per magnetic atom of each other, so in this method the crystal would order only below about 10 K, if at all, unless other pairs of spins couple more strongly.", "The magnetic order is undecided, since the lowest states are too close to rank with confidence. One of them has a net moment of 3.5 μB per formula unit, and the values are for another. Spins are opposed in all of the Cm–Cm pairs at 4.37 Å and in none at 4.67 Å. The spins form (1 0 −1) layers 1.4 to 1.7 Å apart, two up and two down.", "This is the lowest state found from 13 collinear starts. The list's distances and energies, per Cm, are from rougher runs with fewer k-points, on the structure relaxed from parallel spins. With the full k-points, and relaxed only where that promised a gain, this state lies 0.4 meV per Cm below parallel spins. Relaxing this order promised next to no gain, so its structure is the one to which the parallel start relaxed. The gap depends on the order: in r²SCAN and on the same k-points, another state, with a net moment of 3.5 μB per formula unit, has a gap that is 0.13 eV narrower. In the rougher runs, an opposed order at −0.4 meV per Cm has a gap in r²SCAN that is 0.21 eV wider than parallel spins'. The list leaves out further states, from −0.3 up."]}}